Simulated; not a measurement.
{"material": "amorphous Si₇₁Sc₂₉ oxynitride with 18% N", "family": "silicate, aluminate and oxynitride glasses", "design": {"Al": 0, "Mg": 0, "Sr": 0, "La": 0, "Y": 0, "Sc": 29, "Ta": 0, "Ti": 0, "nitrogen": 18}, "nominal_atomic_percent": {"Si": 26.28, "Sc": 10.73, "O": 51.65, "N": 11.34}, "method": "One small cell of this glass, which a learned potential quenched from the melt. r²SCAN in the DFT code relaxed the atoms without spin, in a cell whose volume the potential had set, and HSE06 was run on the result. A gap lies between a cell's highest filled and lowest empty levels at Γ, so tail and defect states count. The formation energy is from the elements' crystals and O₂ and N₂ molecules, with no correction. The quench is many orders of magnitude faster than any real melt's, and the glass has no hydrogen or pores, so a deposited film may be denser or lighter. This composition may crystallise, unmix or lose nitrogen when it is really melted.", "check_against_measurements": "None of these values has been checked against measurements.", "atoms_in_the_cell": {"N": 9, "O": 42, "Sc": 9, "Si": 21}, "shows_crystalline_order": false, "formation_energy_ev_per_atom": -2.731, "r2scan_gap_ev": 3.291, "hse06_gap_ev": 4.517, "relaxation": {"converged": true, "steps": 7, "energy_change_ev": -0.165, "largest_force_left_ev_per_angstrom": 0.058}, "structure_from_the_learned_potential": {"cubic_cell_side_angstrom": 10.203, "positions_angstrom": {"N": [[4.581, 3.709, 8.54], [6.578, 2.644, 0.164], [9.116, 3.351, 9.671], [1.964, 2.927, 9.121], [4.689, 4.607, 1.104], [1.733, 8.813, 2.435], [6.532, 6.587, 2.951], [2.33, 4.25, 6.579], [9.716, 3.159, 7.067]], "O": [[7.43, 5.119, 0.706], [0.049, 7.755, 7.161], [2.52, 6.07, 2.082], [7.832, 4.268, 4.432], [5.33, 6.701, 5.243], [8.501, 2.99, 2.202], [0.059, 3.624, 4.398], [1.148, 1.216, 3.146], [8.883, 5.652, 8.112], [3.861, 4.264, 3.615], [2.47, 7.811, 0.06], [9.751, 7.908, 3.859], [2.225, 3.453, 1.655], [0.183, 5.543, 6.011], [7.253, 3.602, 7.537], [6.007, 5.857, 7.567], [10.017, 8.782, 9.61], [8.253, 9.287, 7.714], [4.87, 7.085, 9.56], [4.314, 7.922, 2.004], [2.628, 5.621, 8.816], [3.08, 7.765, 7.623], [8.417, 0.559, 9.994], [9.192, 1.188, 4.702], [6.648, 0.347, 1.542], [5.948, 8.533, 7.02], [6.357, 9.724, 4.182], [6.118, 0.208, 8.975], [1.48, 2.137, 5.56], [1.514, 0.984, 0.637], [1.052, 9.7, 5.018], [7.886, 6.915, 6.062], [6.678, 0.836, 6.478], [5.28, 3.887, 5.902], [4.022, 2.031, 0.42], [2.134, 7.355, 4.705], [4.29, 1.167, 5.161], [6.656, 2.002, 4.231], [9.622, 10.033, 1.83], [0.385, 0.279, 7.689], [9.547, 5.354, 2.531], [7.98, 8.142, 0.956]], "Sc": [[5.876, 4.967, 4.068], [7.844, 0.857, 2.999], [8.528, 6.999, 2.586], [5.353, 8.038, 3.666], [2.085, 6.545, 6.467], [3.469, 2.998, 5.209], [5.887, 6.39, 0.905], [0.207, 1.897, 8.832], [8.039, 2.603, 5.734]], "Si": [[8.929, 9.329, 0.475], [6.808, 0.96, 0.065], [0.636, 1.018, 4.695], [2.434, 2.379, 0.437], [9.284, 6.477, 6.771], [2.75, 7.643, 1.649], [5.003, 3.315, 0.035], [8.762, 4.028, 8.199], [1.067, 0.115, 1.972], [1.077, 8.368, 4.034], [3.304, 4.626, 2.084], [6.292, 7.032, 6.509], [2.851, 4.078, 8.262], [5.727, 4.263, 7.423], [5.83, 0.821, 5.014], [9.847, 9.123, 8.011], [3.355, 7.118, 9.066], [6.746, 9.809, 7.604], [7.954, 3.607, 0.657], [9.098, 4.099, 3.368], [0.702, 3.757, 5.974]]}}, "structure_relaxed_by_dft": {"cubic_cell_side_angstrom": 10.203, "positions_angstrom": {"N": [[4.57, 3.719, 8.555], [6.594, 2.669, 0.164], [9.134, 3.353, 9.685], [1.969, 2.937, 9.129], [4.671, 4.616, 1.102], [1.744, 8.813, 2.455], [6.553, 6.54, 2.954], [2.331, 4.266, 6.57], [9.698, 3.175, 7.06]], "O": [[7.456, 5.15, 0.71], [0.023, 7.749, 7.166], [2.506, 6.061, 2.101], [7.896, 4.223, 4.476], [5.329, 6.696, 5.243], [8.512, 2.987, 2.228], [0.186, 3.689, 4.368], [1.168, 1.208, 3.175], [8.832, 5.657, 8.128], [3.875, 4.28, 3.639], [2.465, 7.802, 0.074], [9.703, 7.921, 3.765], [2.246, 3.436, 1.671], [0.15, 5.541, 6.047], [7.24, 3.574, 7.577], [5.996, 5.82, 7.549], [10.025, 8.81, 9.58], [8.227, 9.289, 7.707], [4.853, 7.07, 9.544], [4.322, 7.867, 2.003], [2.621, 5.646, 8.766], [3.041, 7.817, 7.628], [8.435, 0.584, 9.925], [9.219, 1.246, 4.721], [6.704, 0.399, 1.547], [5.905, 8.508, 7.057], [6.355, 9.701, 4.176], [6.113, 0.207, 8.997], [1.489, 2.122, 5.603], [1.563, 0.984, 0.658], [1.003, 9.673, 5.01], [7.861, 6.929, 6.083], [6.605, 0.804, 6.479], [5.297, 3.839, 5.901], [4.042, 2.034, 0.43], [2.045, 7.312, 4.723], [4.275, 1.157, 5.091], [6.674, 1.971, 4.241], [9.649, 10.086, 1.789], [0.359, 0.288, 7.653], [9.568, 5.329, 2.514], [8.01, 8.194, 0.935]], "Sc": [[5.926, 4.975, 4.077], [7.874, 0.863, 3.023], [8.536, 6.953, 2.477], [5.39, 7.993, 3.639], [2.04, 6.572, 6.514], [3.476, 2.994, 5.195], [5.844, 6.379, 0.888], [0.221, 1.921, 8.78], [7.996, 2.568, 5.778]], "Si": [[8.952, 9.375, 0.444], [6.84, 0.982, 0.051], [0.659, 1.014, 4.723], [2.454, 2.376, 0.44], [9.249, 6.469, 6.791], [2.747, 7.631, 1.656], [5.007, 3.319, 0.043], [8.76, 4.039, 8.222], [1.093, 0.124, 1.982], [1.031, 8.346, 4.028], [3.296, 4.626, 2.102], [6.271, 7.022, 6.526], [2.84, 4.094, 8.257], [5.715, 4.232, 7.429], [5.808, 0.794, 4.988], [9.831, 9.138, 7.987], [3.34, 7.144, 9.059], [6.708, 9.793, 7.619], [7.977, 3.631, 0.673], [9.157, 4.098, 3.39], [0.711, 3.771, 5.974]]}}, "run_times": ["a learned potential's quench at 7 K/ps in LAMMPS, 4 melts to a run, 4 runs (397 to 400 atoms): 3,496 to 4,926 s each on 4 vCPUs (AMD EPYC).", "a learned potential's quench of 6 small cells in LAMMPS (81 atoms): 208 s on 4 vCPUs (Intel Xeon).", "r²SCAN relaxation, 6 runs (81 atoms): 26 to 90 s each on 16 vCPUs (AMD EPYC, Intel Xeon).", "r²SCAN single point, 6 runs (81 atoms): 6 to 15 s each on 16 vCPUs (AMD EPYC, Intel Xeon).", "HSE06 single point, 6 runs (81 atoms): 12 to 22 s each on 16 vCPUs (AMD EPYC, Intel Xeon)."]}